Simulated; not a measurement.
{"subject": "The ideal tensile strength of the Σ9 (114)[1-10] symmetric tilt boundary of W (bcc), with Ni in place of W", "series": ["Tensile strength of the Σ9 (114)[1-10] symmetric tilt boundary of W (bcc) with guests, at 4.7 atoms per nm²", "Tensile strength of grain boundaries of W (bcc) with Ni"], "method": "Plane-wave PAW DFT in VASP 6.6.1 (our patched build, which its runs name), at 0 K, without vibrations or spin–orbit coupling. A periodic bicrystal is stretched along its boundaries' normal, with its width held at the bulk's and no shear strain, and its atoms are relaxed at each step. The strength is the highest normal stress on that path. r²SCAN, PBEsol and RPBE each have a path of their own, on their own lattice and with their own random shaking. The cell is too small for a crack or a dislocation to start locally, so this is an ideal strength, far above a real one. The cell has 34 sites, is 4.5 Å across at its narrowest, and has two equivalent boundaries about 13 Å apart. Their starting form was proposed by a search on potentials, relaxed by DFT in our DFT code, and scaled to VASP's lattice. Strains count from that clean cell's height. Each boundary has one Ni atom for every 0.21 nm², started at the site that was lowest for it in a wider cell, though another may be lower at this coverage. Whether so much would gather there isn't tested. A large guest's path starts compressed, and that of a small one on a site may start stretched. The clean boundary is pulled in the same cell, which may be wider than its smallest repeat, and so weaker. The steps are of 3% strain, until the stress has fallen by a fifth, or for three steps after its highest. A bicrystal goes on past such a fall while it has slid more than it has opened, and for up to six steps after its highest while its stress is rising again. Two more, of 1.5% and 0.75%, then start from the highest point so far, and from any earlier peak that it fell a fifth from. Each step's start is shaken by 0.02 Å, and relaxed without symmetry, by an optimiser of ours, to 0.008 eV/Å, or until its stress is 30% under the highest. So a stress that is marked as not fully relaxed shows only where we stopped, and might have fallen to nothing. No test for saddles follows, and the highest point usually lies slightly past an instability. The datasets are Ni and W_sv, the cutoff is 450 eV, and the Gaussian smearing is 0.15 eV. The bicrystal's mesh is 7×6×1. Stresses are corrected for the basis's own (Pulay) stress, which was found from the bulk's energies, and is +0.1 GPa in r²SCAN. The k-points that are listed for the lattice's runs are counted before the crystal's symmetry reduced them. The paths have no spin. r²SCAN's highest point is also solved from a start with parallel moments on its transition metals, though a rough first run in PBEsol can remove weak ones.", "known_errors": "In our tests, other shaking and a finer k-mesh changed 15 strengths of six boundaries by a median 2%, but one by over 10% (Cu with Bi), and moved Cu's stresses before the peak by up to 9% of its strength, and Al's by about 5%. Merely rerunning an Ir boundary that rearranges changed its strength by up to 12%. Doubling the cell's narrow side lowered the strength of Mo's Σ5 (310) by 11%, and made the Σ3 (111) of Mo and W give way sooner too, but didn't change that of NiAl's Σ5 (310). A second code, our DFT code, with the unstretched cell's height and shear relaxed, gave seven r²SCAN strengths from 5% lower to 0.5% higher. ", "lab_check": "This sort passed its lab check, of the sign of a guest's effect in metals, but with no margin. By the median of two or three boundaries, r²SCAN had the right sign for 36 of 37 pairs of guest and metal that mechanical tests find embrittled, and for 4 of 6 that they find strengthened. Three of those six changes are within 2% of zero, and it wrongly has Th weaken Ir by about 30%. Two more pairs had too few values. Most of the measurements are loose, and the strengths' sizes are unchecked.", "the_clean_boundary": {"strain_percent_and_stress_GPa": {"r²SCAN": [[0.0, 0.0], [3.0, 11.7], [6.0, 21.3], [9.0, 28.8], [12.0, 33.5], [13.5, 34.2], [14.25, 20.6, "not fully relaxed"], [15.0, 21.8, "not fully relaxed"]], "PBEsol": [[0.0, 0.2], [3.0, 12.0], [6.0, 21.7], [9.0, 29.3], [12.0, 34.3], [13.5, 35.6], [14.25, 35.9], [15.0, 23.0, "not fully relaxed"]], "RPBE": [[0.0, -0.3], [3.0, 10.6], [6.0, 19.4], [9.0, 26.2], [12.0, 30.5], [13.5, 31.2], [14.25, 21.0, "not fully relaxed"], [15.0, 21.0, "not fully relaxed"]]}, "strength_GPa": {"r²SCAN": 34.2, "PBEsol": 35.9, "RPBE": 31.2}, "r²SCAN_at_the_highest_stress": {"mean_sideways_stress_GPa": 18.7, "shear_stress_on_the_plane_GPa": 0.0}, "r²SCAN_structures": {"most_stretched_bond": {"atoms": "W–W", "length_A": {"at_0_percent": 3.18, "at_the_highest_stress": 4.12}, "its_nearer_atom_from_a_boundary_A": 0.4}, "roomiest_hole": {"at_0_percent": {"radius_to_the_nearest_nucleus_A": 2.2, "that_atom's_first_distance_from_a_boundary_A": 2}, "at_the_highest_stress": {"radius_to_the_nearest_nucleus_A": 2.5, "that_atom's_first_distance_from_a_boundary_A": 3}, "at_15_percent_not_fully_relaxed": {"radius_to_the_nearest_nucleus_A": 2.7, "that_atom's_first_distance_from_a_boundary_A": 3}}, "largest_sideways_slip_between_neighbours_A": {"at_the_highest_stress": 0.4, "at_15_percent_not_fully_relaxed": 0.4}}}, "the_boundary_with_Ni": {"strain_percent_and_stress_GPa": {"r²SCAN": [[0.0, 11.8], [3.0, 20.8], [6.0, 27.6], [9.0, 31.3], [9.75, 21.9, "not fully relaxed"], [10.5, 21.9, "not fully relaxed"], [12.0, 21.3, "not fully relaxed"]], "PBEsol": [[0.0, 11.6], [3.0, 20.7], [6.0, 27.6], [9.0, 31.8], [9.75, 21.2, "not fully relaxed"], [10.5, 21.9, "not fully relaxed"], [12.0, 20.8, "not fully relaxed"], [15.0, 18.7, "not fully relaxed"]], "RPBE": [[0.0, 9.7], [3.0, 17.8], [6.0, 23.9], [7.5, 26.0], [8.25, 26.5], [9.0, 20.6], [12.0, 20.2], [15.0, 20.6], [18.0, 14.5, "not fully relaxed"]]}, "strength_GPa": {"r²SCAN": 31.3, "PBEsol": 31.8, "RPBE": 26.5}, "r²SCAN_at_the_highest_stress": {"mean_sideways_stress_GPa": 17.9, "shear_stress_on_the_plane_GPa": 0.0}, "r²SCAN_structures": {"most_stretched_bond": {"atoms": "W–W", "length_A": {"at_0_percent": 3.16, "at_the_highest_stress": 3.87}, "its_nearer_atom_from_a_boundary_A": 0.3}, "roomiest_hole": {"at_0_percent": {"radius_to_the_nearest_nucleus_A": 2.1, "that_atom's_first_distance_from_a_boundary_A": 1}, "at_the_highest_stress": {"radius_to_the_nearest_nucleus_A": 2.3, "that_atom's_first_distance_from_a_boundary_A": 0}, "at_12_percent_not_fully_relaxed": {"radius_to_the_nearest_nucleus_A": 3.0, "that_atom's_first_distance_from_a_boundary_A": 3}}, "largest_sideways_slip_between_neighbours_A": {"at_the_highest_stress": 0.3, "at_12_percent_not_fully_relaxed": 1.7}}}, "result": {"strength_GPa": {"r²SCAN": 31.3, "PBEsol": 31.8, "RPBE": 26.5}, "change_from_the_clean_boundary_percent": {"r²SCAN": -8.4, "PBEsol": -11.4, "RPBE": -15.0}, "agreement": "The methods span 17% of the highest strength. In PBEsol and RPBE it's weaker than the clean boundary. In r²SCAN it's within 10% of the clean boundary, which is too close to tell."}, "structure": {"about": "The bicrystal at its highest stress, relaxed in r²SCAN, in Cartesian Å. Its boundaries began near 0.5 and 0.0 of its height.", "cell": [[4.487, 0.0, 0.0], [-2.244, 4.76, 0.0], [0.0, 0.0, 28.477]], "atoms": ["W 1.12 4.44 0.84", "W 1.12 1.93 1.55", "W -1.12 3.98 2.32", "W 3.37 1.33 3.12", "W 1.12 3.45 3.97", "W 1.12 0.83 4.76", "W -1.12 2.95 5.56", "W 3.36 0.31 6.35", "W 1.12 2.43 7.19", "W -1.12 4.55 7.97", "W 3.36 1.92 8.78", "W 1.12 4.05 9.56", "W 1.12 1.40 10.42", "W -1.12 3.53 11.21", "W 3.36 0.86 11.97", "W 1.12 3.01 12.72", "W 1.12 0.33 15.08", "W 1.12 2.84 15.79", "W 3.36 0.79 16.56", "W -1.12 3.44 17.35", "W 1.12 1.33 18.21", "W 1.12 3.94 19.00", "W 3.37 1.82 19.80", "W -1.12 4.46 20.59", "W 1.12 2.34 21.43", "W 3.37 0.22 22.21", "W -1.12 2.85 23.02", "W 1.12 0.72 23.80", "W 1.12 3.37 24.66", "W 3.37 1.24 25.45", "W -1.12 3.92 26.21", "W 1.12 1.76 26.96", "Ni 3.36 2.25 14.22", "Ni -1.12 2.52 -0.02"]}, "run_times": ["r²SCAN stresses of the perfect crystal, for its lattice, in VASP (1 atoms): 92 s on 16 vCPUs (Intel Xeon).", "PBEsol stresses of the perfect crystal, for its lattice, in VASP (1 atoms): 43 s on 16 vCPUs (AMD EPYC).", "RPBE stresses of the perfect crystal, for its lattice, in VASP (1 atoms): 62 s on 16 vCPUs (AMD EPYC).", "r²SCAN relaxation in VASP, 15 runs (34 atoms): 1,035 to 4,196 s each on 32 vCPUs (AMD EPYC, Intel Xeon).", "r²SCAN single point from other starting moments in VASP, 2 runs (34 atoms): 1,042 to 1,569 s each on 32 vCPUs (AMD EPYC).", "PBEsol relaxation in VASP, 16 runs (34 atoms): 314 to 3,141 s each on 32 vCPUs (AMD EPYC, Intel Xeon).", "RPBE relaxation in VASP, 17 runs (34 atoms): 458 to 2,788 s each on 32 vCPUs (AMD EPYC, Intel Xeon)."]}